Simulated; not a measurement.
{"formula": "BaRuSn4", "space_group": "I4/mcm", "property": "orbital make-up of the electronic states", "method": {"name": "r²SCAN, with Löwdin's projections of the states", "program": "our DFT code", "known_error": "In our tests on 61 crystals, our DFT code and VASP agreed within 0.05 eV on a centre and 1 point on a share nine times in ten, but another choice of orbitals often changes a share by 10 to 60% of itself, and typically moves a centre by 0.1 eV, or by 0.3 for an early metal's d and 0.7 for a metal's p."}, "notes": ["Our DFT code projects the states on free atoms' orbitals, made orthogonal by Löwdin's method, and our own script averages over energy, so counts and shares are approximate.", "A shell's centre is the mean energy of the middle 80% of its filled states, over all its element's atoms, and its marks are the means around their 10% and 90% points. Its count includes its share of the bonds, so a formally empty shell has one too.", "Energies are from the Fermi level, and states are counted down to −12 eV, or −17 for Ba 5p, Sn 5s and Sn 5p. A shell may have gaps between its marks, so its centre is a mean and needn't be a level. Weight in a distant band can pull a mark far out, and the centre too.", "Densities of states are of both spins, and are converged to about 5%, except beside narrow peaks and in dips. Those at the Fermi level are averaged over about 0.1 eV, so beside a steep edge they take in its tail.", "The rest of the states lies in shells that aren't named, such as most elements' outer s, or in no orbital, as between the atoms. Most metals' empty p shells aren't projected on, so their neighbours' counts and shares take in part of that weight.", "The empty d shell of Ba is projected on for the shares, and not for the counts.", "The d shell of Ba is wide enough to take in part of the neighbours' states, so its weight at the Fermi level can be too high.", "These states are calculated without spin–orbit coupling, which would split Ba 5p and Sn 5p."], "values": {"filled_shells": {"Ba 5p": {"electrons_per_atom": 6.0, "centre_eV": -14.04, "lower_mark_eV": -14.1, "upper_mark_eV": -13.9}, "Ru 4d": {"electrons_per_atom": 7.7, "centre_eV": -1.81, "lower_mark_eV": -4.2, "upper_mark_eV": -0.5}, "Sn 5s": {"electrons_per_atom": 1.5, "centre_eV": -6.87, "lower_mark_eV": -10.1, "upper_mark_eV": -2.6}, "Sn 5p": {"electrons_per_atom": 2.7, "centre_eV": -2.81, "lower_mark_eV": -7.9, "upper_mark_eV": -0.7}}, "states_at_the_fermi_level_per_eV_per_atom": 0.24, "mean_states_per_eV_per_atom_in_ranges_from_the_fermi_level": {"−1.5 to 0 eV": 0.74, "−0.3 to 0 eV": 0.53, "0 to 0.3 eV": 0.3, "0 to 1.5 eV": 0.44}, "shares_at_the_fermi_level_percent": {"Ru 4d": 37, "Sn 5p": 37, "Ba 5d": 17, "Sn 5s": 7, "the rest": 3}, "states_at_the_fermi_level_per_eV_per_atom_of_its_element": {"Ba 5d": 0.23, "Ru 4d": 0.52, "Sn 5s": 0.024, "Sn 5p": 0.13}}, "structure": {"cell": {"a": 6.78, "c": 14.955}, "sites": [["Ba", "4c", 0, 0, 0], ["Ru", "4a", 0, 0, 0.25], ["Sn", "16l", 0.1591, 0.6591, 0.1709]], "relaxed_in": "r²SCAN", "starting_structure": "a guess, made by putting other elements into another crystal's structure, and relaxing or resizing it with learned potentials"}, "ground_state": {"method": "r²SCAN", "program": "our DFT code", "energy_above_hull_meV_per_atom": 101, "magnetic_order": "none"}, "notes_on_the_results": {"notes": ["Within 1.5 eV of the Fermi level the density of states, per eV and atom and averaged over about 0.1 eV, is highest (1.21) at −1.05 eV. Within 1.5 eV of the Fermi level it is lowest (0.21) at +0.05 eV."]}, "run_times": {"this_property": ["Our DFT code, r²SCAN single point with density of states, 2 runs (12 atoms, 6×6×6 k-mesh, 11×11×11 k-mesh for the density of states): 31 to 67 s each on 16 vCPUs (Intel Xeon).", "Of these, the runs added for the analysis of the shells (methods run: r²SCAN) used 18 vCPU-minutes.", "Of these, the runs added for the analysis of the Fermi level (methods run: r²SCAN) used 8.3 vCPU-minutes.", "A calculation may also rest on runs that weren't added for it."]}}